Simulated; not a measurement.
{"formula": "Ca2Pd4Sn3As", "space_group": "P-4m2", "property": "Bader charges", "method": {"name": "r²SCAN, with Bader's analysis of the density", "program": "our DFT code", "known_error": "In our tests on over 100 crystals, our DFT code's and VASP's mean charges of an element differed by 0.01 e in the median, and by about 0.3 e at most, in perchlorates, where our DFT code's match a calculation with all the electrons."}, "notes": ["Sites are numbered by element in the order of the structure's list, and are given only where an element's atoms differ by 0.05 e or more.", "A Bader charge is not an oxidation state: in a salt it's usually smaller, and in an alloy it also counts how the atoms share the space.", "Our own script averages the atoms' charges, and gives any maximum of the density on a bond between two like atoms of a non-metal or metalloid to those atoms.", "Electrons between the atoms, as in an electride, count as an atom's unless the density has a maximum there.", "The values leave out spin–orbit coupling."], "values": {"mean_charges_e": {"Ca": 1.46, "Pd": -0.79, "Sn": 0.22, "As": -0.42}, "charges_of_unlike_sites_e": {"Pd1": -0.77, "Pd2": -0.76, "Pd3": -0.82, "Sn1": 0.32, "Sn2": 0.17}, "mean_basin_volumes_Å3": {"Ca": 15.1, "Pd": 23.3, "Sn": 23.7, "As": 23.0}}, "structure": {"cell": {"a": 4.515, "c": 10.669}, "sites": [["Ca", "2g", 0, 0.5, 0.253], ["Pd", "1a", 0, 0, 0], ["Pd", "1b", 0.5, 0.5, 0], ["Pd", "2g", 0, 0.5, 0.6274], ["Sn", "1c", 0.5, 0.5, 0.5], ["Sn", "2g", 0, 0.5, 0.8717], ["As", "1d", 0, 0, 0.5]], "relaxed_in": "r²SCAN", "starting_structure": "a guess, made by putting other elements into a known structure and scaling its cell"}, "ground_state": {"method": "r²SCAN", "program": "our DFT code", "energy_above_hull_meV_per_atom": 108, "magnetic_order": "none"}, "run_times": {"this_property": ["Our DFT code, r²SCAN single point with Bader charges (10 atoms, 384 k-points): 50 s on 4 vCPUs (AMD EPYC)."]}}